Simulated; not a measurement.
{"formula": "Ba3Sc2Ge4O14", "space_group": "C2", "property": "Raman spectrum", "method": {"name": "harmonic modes at Γ, from force constants, Born charges and Raman tensors by perturbation theory in r²SCAN, with Placzek's formula for a powder's areas at 532 nm and 300 K, off resonance", "program": "The DFT code, with our own scripts for the modes, their symmetries and their areas", "known_error": "In our tests on 40 insulators, half of 110 measured Raman lines were met within 1.4%, and nine in ten within 7%; the line of largest area was the one that is measured strongest in 8 of 10 crystals (whose spectra we took from memory), and no efficiency was set against a measured one."}, "notes": ["Strongest means of largest area. Widths aren't calculated, and a narrow line may stand taller.", "Only a few kinds of bond are examined in naming a mode's motion, so it may also stretch others.", "Stability away from Γ wasn't calculated.", "The remaining notes are on the crystal's structure and ground state.", "The gap in r²SCAN is typically 20 to 30% too narrow, by our tests."], "caution": "Some of these results are doubtful; see the notes after them.", "values": {"lines_allowed_by_symmetry": 66, "strongest_line_cm-1": 537, "strongest_line_percent_of_area": 13, "strongest_line_efficiency_1e-9_per_cm_per_sr": 47, "total_efficiency_1e-9_per_cm_per_sr": 360, "lines": [{"frequency_cm-1": 68, "symmetry": "B", "area_percent_of_strongest": 2, "kinetic_energy_and_motion": "O 63%, Ba 19%"}, {"frequency_cm-1": 78, "symmetry": "B", "area_percent_of_strongest": 5, "kinetic_energy_and_motion": "Ba 53%, O 35%"}, {"frequency_cm-1": 84, "symmetry": "A", "area_percent_of_strongest": 5, "kinetic_energy_and_motion": "Ba 86%"}, {"frequency_cm-1": 89, "symmetry": "A", "area_percent_of_strongest": 3, "kinetic_energy_and_motion": "Ba 93%"}, {"frequency_cm-1": 90, "symmetry": "B", "area_percent_of_strongest": 3, "kinetic_energy_and_motion": "Ba 79%"}, {"frequency_cm-1": 99, "symmetry": "A", "area_percent_of_strongest": "<1", "kinetic_energy_and_motion": "Ba 55%, Ge 25%, O 18%"}, {"frequency_cm-1": 101, "symmetry": "B", "area_percent_of_strongest": 5, "kinetic_energy_and_motion": "Ba 65%, O 25%"}, {"frequency_cm-1": 110, "symmetry": "B", "area_percent_of_strongest": 3, "kinetic_energy_and_motion": "Ba 47%, Ge 30%, O 21%"}, {"frequency_cm-1": 115, "symmetry": "A", "area_percent_of_strongest": 4, "kinetic_energy_and_motion": "Ba 66%, Ge 20%"}, {"frequency_cm-1": 121, "symmetry": "A", "area_percent_of_strongest": 5, "kinetic_energy_and_motion": "Ge 33%, O 30%, Ba 23%"}, {"frequency_cm-1": 128, "symmetry": "B", "area_percent_of_strongest": 4, "kinetic_energy_and_motion": "Ba 78%"}, {"frequency_cm-1": 131, "symmetry": "B", "area_percent_of_strongest": 5, "kinetic_energy_and_motion": "O 36%, Ge 33%, Ba 16%"}, {"frequency_cm-1": 142, "symmetry": "A", "area_percent_of_strongest": 11, "kinetic_energy_and_motion": "Ge 50%, O 39%"}, {"frequency_cm-1": 148, "symmetry": "A", "area_percent_of_strongest": 11, "kinetic_energy_and_motion": "O 53%, Ge 27%"}, {"frequency_cm-1": 155, "symmetry": "B", "area_percent_of_strongest": 2, "kinetic_energy_and_motion": "Ge 40%, O 32%, Sc 18%"}, {"frequency_cm-1": 162, "symmetry": "A", "area_percent_of_strongest": 6, "kinetic_energy_and_motion": "O 47%, Ge 47%"}, {"frequency_cm-1": 174, "symmetry": "B", "area_percent_of_strongest": 4, "kinetic_energy_and_motion": "O 46%, Sc 39%"}, {"frequency_cm-1": 187, "symmetry": "A", "area_percent_of_strongest": 6, "kinetic_energy_and_motion": "O 55%, Ge 42%"}, {"frequency_cm-1": 188, "symmetry": "B", "area_percent_of_strongest": 4, "kinetic_energy_and_motion": "O 46%, Ge 24%, Ba 18%"}, {"frequency_cm-1": 189, "symmetry": "B", "area_percent_of_strongest": 13, "kinetic_energy_and_motion": "O 46%, Ge 33%, Ba 15%"}, {"frequency_cm-1": 207, "symmetry": "B", "area_percent_of_strongest": 4, "kinetic_energy_and_motion": "O 61%, Sc 20%, Ge 17%"}, {"frequency_cm-1": 208, "symmetry": "A", "area_percent_of_strongest": 7, "kinetic_energy_and_motion": "O 58%, Ge 33%"}, {"frequency_cm-1": 231, "symmetry": "A", "area_percent_of_strongest": 7, "kinetic_energy_and_motion": "O 68%, Ge 21%"}, {"frequency_cm-1": 236, "symmetry": "B", "area_percent_of_strongest": 5, "kinetic_energy_and_motion": "O 48%, Ge 36%"}, {"frequency_cm-1": 238, "symmetry": "A", "area_percent_of_strongest": 6, "kinetic_energy_and_motion": "O 47%, Sc 39%"}, {"frequency_cm-1": 246, "symmetry": "A", "area_percent_of_strongest": 15, "kinetic_energy_and_motion": "O 89%"}, {"frequency_cm-1": 262, "symmetry": "B", "area_percent_of_strongest": 8, "kinetic_energy_and_motion": "Sc 41%, O 34%, Ge 24%"}, {"frequency_cm-1": 266, "symmetry": "B", "area_percent_of_strongest": 8, "kinetic_energy_and_motion": "Sc 41%, O 41%, Ge 15%"}, {"frequency_cm-1": 268, "symmetry": "A", "area_percent_of_strongest": 9, "kinetic_energy_and_motion": "O 80%, Ge 17%"}, {"frequency_cm-1": 271, "symmetry": "B", "area_percent_of_strongest": 9, "kinetic_energy_and_motion": "O 73%, Ge 20%"}, {"frequency_cm-1": 288, "symmetry": "B", "area_percent_of_strongest": 15, "kinetic_energy_and_motion": "O 80%"}, {"frequency_cm-1": 296, "symmetry": "A", "area_percent_of_strongest": 14, "kinetic_energy_and_motion": "O 67%, Sc 18%"}, {"frequency_cm-1": 300, "symmetry": "B", "area_percent_of_strongest": 20, "kinetic_energy_and_motion": "O 73%, Sc 15%"}, {"frequency_cm-1": 315, "symmetry": "A", "area_percent_of_strongest": 4, "kinetic_energy_and_motion": "O 65%, Sc 18%, Ge 17%"}, {"frequency_cm-1": 322, "symmetry": "B", "area_percent_of_strongest": 5, "kinetic_energy_and_motion": "O 81%"}, {"frequency_cm-1": 328, "symmetry": "A", "area_percent_of_strongest": 6, "kinetic_energy_and_motion": "O 70%, Ge 18%"}, {"frequency_cm-1": 339, "symmetry": "A", "area_percent_of_strongest": 17, "kinetic_energy_and_motion": "O 88%"}, {"frequency_cm-1": 340, "symmetry": "B", "area_percent_of_strongest": 6, "kinetic_energy_and_motion": "O 50%, Ge 28%, Sc 22%"}, {"frequency_cm-1": 354, "symmetry": "A", "area_percent_of_strongest": 9, "kinetic_energy_and_motion": "O 77%, Ge 16%"}, {"frequency_cm-1": 359, "symmetry": "B", "area_percent_of_strongest": 14, "kinetic_energy_and_motion": "O 88%"}, {"frequency_cm-1": 365, "symmetry": "B", "area_percent_of_strongest": 8, "kinetic_energy_and_motion": "O 71%, Sc 17%"}, {"frequency_cm-1": 384, "symmetry": "A", "area_percent_of_strongest": 16, "kinetic_energy_and_motion": "O 78%"}, {"frequency_cm-1": 394, "symmetry": "A", "area_percent_of_strongest": 18, "kinetic_energy_and_motion": "O 80%"}, {"frequency_cm-1": 394, "symmetry": "B", "area_percent_of_strongest": 11, "kinetic_energy_and_motion": "O 70%, Sc 19%"}, {"frequency_cm-1": 434, "symmetry": "B", "area_percent_of_strongest": 8, "kinetic_energy_and_motion": "O 82%"}, {"frequency_cm-1": 460, "symmetry": "B", "area_percent_of_strongest": 5, "kinetic_energy_and_motion": "O 87%"}, {"frequency_cm-1": 466, "symmetry": "A", "area_percent_of_strongest": 12, "kinetic_energy_and_motion": "O 77%"}, {"frequency_cm-1": 483, "symmetry": "B", "area_percent_of_strongest": 4, "kinetic_energy_and_motion": "O 79%, Ge 19%"}, {"frequency_cm-1": 495, "symmetry": "A", "area_percent_of_strongest": 13, "kinetic_energy_and_motion": "O 72%, Ge 27%"}, {"frequency_cm-1": 523, "symmetry": "A", "area_percent_of_strongest": 27, "kinetic_energy_and_motion": "O 84%, Ge 16%"}, {"frequency_cm-1": 526, "symmetry": "B", "area_percent_of_strongest": 14, "kinetic_energy_and_motion": "O 79%"}, {"frequency_cm-1": 537, "symmetry": "A", "area_percent_of_strongest": 100, "kinetic_energy_and_motion": "O 91%"}, {"frequency_cm-1": 561, "symmetry": "B", "area_percent_of_strongest": 6, "kinetic_energy_and_motion": "O 65%, Sc 24%"}, {"frequency_cm-1": 610, "symmetry": "A", "area_percent_of_strongest": 7, "kinetic_energy_and_motion": "O 93%"}, {"frequency_cm-1": 706, "symmetry": "A", "area_percent_of_strongest": 4, "kinetic_energy_and_motion": "O 91%; stretches Ge–O"}, {"frequency_cm-1": 707, "symmetry": "B", "area_percent_of_strongest": 7, "kinetic_energy_and_motion": "O 89%; stretches Ge–O"}, {"frequency_cm-1": 728, "symmetry": "B", "area_percent_of_strongest": 5, "kinetic_energy_and_motion": "O 87%; stretches Ge–O"}, {"frequency_cm-1": 736, "symmetry": "A", "area_percent_of_strongest": 3, "kinetic_energy_and_motion": "O 88%; stretches Ge–O"}, {"frequency_cm-1": 762, "symmetry": "B", "area_percent_of_strongest": 3, "kinetic_energy_and_motion": "O 80%, Ge 20%; stretches Ge–O"}, {"frequency_cm-1": 784, "symmetry": "A", "area_percent_of_strongest": 25, "kinetic_energy_and_motion": "O 81%, Ge 18%; stretches Ge–O"}, {"frequency_cm-1": 790, "symmetry": "B", "area_percent_of_strongest": 17, "kinetic_energy_and_motion": "O 80%, Ge 20%; stretches Ge–O"}, {"frequency_cm-1": 798, "symmetry": "A", "area_percent_of_strongest": 67, "kinetic_energy_and_motion": "O 89%; stretches Ge–O"}, {"frequency_cm-1": 800, "symmetry": "B", "area_percent_of_strongest": 14, "kinetic_energy_and_motion": "O 94%; stretches Ge–O"}, {"frequency_cm-1": 801, "symmetry": "A", "area_percent_of_strongest": 82, "kinetic_energy_and_motion": "O 85%, Ge 15%; stretches Ge–O"}, {"frequency_cm-1": 818, "symmetry": "B", "area_percent_of_strongest": 4, "kinetic_energy_and_motion": "O 96%; stretches Ge–O"}, {"frequency_cm-1": 830, "symmetry": "A", "area_percent_of_strongest": 4, "kinetic_energy_and_motion": "O 95%; stretches Ge–O"}], "optical_modes_by_where_symmetry_allows_them": {"Raman and infrared": "32A + 34B"}, "mean_electronic_permittivity": 3.39}, "structure": {"cell": {"a": 15.1, "b": 8.331, "c": 5.438, "beta": 91.66}, "sites": [["Ba", "2a", 0, 0, 0], ["Ba", "4c", 0.209, 0.6665, 0.9862], ["Sc", "2a", 0, 0.4537, 0], ["Sc", "2b", 0, 0.6641, 0.5], ["Ge", "4c", 0.1258, 0.3338, 0.4705], ["Ge", "4c", 0.1683, 0.9588, 0.5112], ["O", "4c", 0.0612, 0.2683, 0.224], ["O", "4c", 0.0673, 0.6162, 0.199], ["O", "4c", 0.0881, 0.8417, 0.6478], ["O", "4c", 0.0917, 0.4733, 0.687], ["O", "4c", 0.1575, 0.156, 0.6421], ["O", "4c", 0.1746, 0.9543, 0.1981], ["O", "4c", 0.2288, 0.3985, 0.3406]], "relaxed_in": "r²SCAN", "starting_structure": "a guess, made by putting other elements into another crystal's structure, and relaxing or resizing it with learned potentials"}, "ground_state": {"method": "r²SCAN", "program": "dft", "energy_above_hull_meV_per_atom": 1, "magnetic_order": "none"}, "notes_on_the_results": {"notes": ["The line at 801 cm⁻¹ is 82% as strong as the strongest, so a small error could make them change places.", "In the vibration at 537 cm⁻¹, with the largest move of an atom taken as 0.1 Å, the first-order changes of length include −0.01 to +0.02 Å for Ge–O (1.71 to 1.81 Å long, and changing most at 1.80), −0.01 to +0.07 Å for Sc–O (1.99 to 2.32 Å long, and changing most at 1.99) and −0.10 to +0.01 Å for Ba–O (2.50 to 2.96 Å long, and changing most at 2.50).", "For the three strongest lines, the sites with at least 15% of the kinetic energy are: O2 (68%) in the A line at 537 cm⁻¹; O6 (74%) in the A line at 801 cm⁻¹; O1 (33%) and O3 (33%) in the A line at 798 cm⁻¹. An element's sites are numbered in the structure's order.", "Polar modes are given at their transverse frequencies, with only the Raman area that is scattered within about 15 cm⁻¹ of those. Their longitudinal and oblique waves scatter at other frequencies, up to 849 cm⁻¹, and are left out of the lines, the total and the shares."]}, "run_times": {"this_property": ["r²SCAN DFPT Γ-point phonons, permittivity and Born charges with their ground state (23 atoms, 30 k-points, further k-points of its own for the field's response): 1.7 min on 16 vCPUs (Intel Xeon).", "r²SCAN DFPT Raman tensors and χ⁽²⁾ with their ground state (23 atoms, 12 k-points, 36-point k-mesh for the density and further k-points of its own for the field's response): 3.0 min on 16 vCPUs (Intel Xeon).", "Together these used 74 vCPU-minutes."]}}